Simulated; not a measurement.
{"series": "Wet etching by OH⁻ with N(CH₃)₄⁺, with 3 further water molecules: Si–NHSiH₃, with NH₂ or OSiH₃ on the centre", "what_changes": "the number of OSiH₃ groups on the centre", "about": "These values are gathered from the members' own records, and the series may have further members that aren't given here. A pair of members is compared in the methods that have both. The methods disagree on it if two put it in opposite orders, each by more than any stated margin, and it's otherwise too close to tell if one is within that margin. Signs are counted likewise. A percentage is null where the mean size is within the margin. Agreement between methods doesn't show that they're right.", "quantities": [{"quantity": "the free-energy barrier at 25 °C, in kJ/mol, as the largest rise from the separate reactants, their complex or an intermediate", "methods_and_checks": ["Each cluster is a free molecule, whose name gives the bond that breaks after a dash, or as atoms 1 and 2 of its SMILES, and one step's rate isn't a film's etch rate. The functionals' values are def2-TZVPD single points by PySCF 2.15.1, in SMD water unless another continuum is named, on B3LYP-D4's structures, which a learned potential proposed, and with B3LYP-D4's vibrations. Any CCSD(T) is Psi4 1.11's DLPNO, with MP2's correction to the basis limit and ωB97M-V's solvation. The separate reactants are the cluster alone, and the etchant with its waters, each at 1 mol/L but for water, which is pure. Every method's barrier is along the path whose top is the lowest found by ωB97M-V, though it may start from a minimum beside that path, and every method's highest free energy is on that same path, which needn't be the lowest by the other methods. These calculations missed their check against measurements. ωB97M-V's barriers are 13 kJ/mol (17%) off on average for molecules in water, and order 49 of 53 clearly different pairs rightly, but its differences are about as far off as the measured ones are large. Against films' etch rates it's 27 kJ/mol (30%) off for Si, Ge and their compounds, and 44 (54%) too low for metals' oxides. It orders only 24 of 35 clear pairs of films rightly, and wrongly makes nitride faster than silica in dilute HF, and Ge slower than Si in H₂O₂.", "Water's own path also runs in such a bath, so a barrier above water's doesn't mean that this etchant slows the step.", "The etchant's parts start together, and the cost of bringing them together from a dilute bath is left out."]}, {"quantity": "the path's highest free energy above the separate reactants at 25 °C, in kJ/mol", "methods_and_checks": ["Each cluster is a free molecule, whose name gives the bond that breaks after a dash, or as atoms 1 and 2 of its SMILES, and one step's rate isn't a film's etch rate. The functionals' values are def2-TZVPD single points by PySCF 2.15.1, in SMD water unless another continuum is named, on B3LYP-D4's structures, which a learned potential proposed, and with B3LYP-D4's vibrations. Any CCSD(T) is Psi4 1.11's DLPNO, with MP2's correction to the basis limit and ωB97M-V's solvation. The separate reactants are the cluster alone, and the etchant with its waters, each at 1 mol/L but for water, which is pure. Every method's barrier is along the path whose top is the lowest found by ωB97M-V, though it may start from a minimum beside that path, and every method's highest free energy is on that same path, which needn't be the lowest by the other methods. These calculations missed their check against measurements. ωB97M-V's barriers are 13 kJ/mol (17%) off on average for molecules in water, and order 49 of 53 clearly different pairs rightly, but its differences are about as far off as the measured ones are large. Against films' etch rates it's 27 kJ/mol (30%) off for Si, Ge and their compounds, and 44 (54%) too low for metals' oxides. It orders only 24 of 35 clear pairs of films rightly, and wrongly makes nitride faster than silica in dilute HF, and Ge slower than Si in H₂O₂.", "Water's own path also runs in such a bath, so a barrier above water's doesn't mean that this etchant slows the step.", "The etchant's parts start together, and the cost of bringing them together from a dilute bath is left out."], "members": [{"member": "Si(NH₂)₃–NHSiH₃", "ωB97M-V": 71.6, "PBE0-D3(BJ)": 71.4, "r²SCAN-D4": 69.3, "LC-ωPBE-D3(BJ)": 74.4, "ωB97M-V in C-PCM": 81.2}, {"member": "Si(OSiH₃)(NH₂)₂–NHSiH₃", "ωB97M-V": 49.3, "r²SCAN-D4": 50.0, "LC-ωPBE-D3(BJ)": 56.6, "ωB97M-V in C-PCM": 56.6}, {"member": "Si(OSiH₃)₂(NH₂)–NHSiH₃", "ωB97M-V": 43.7, "PBE0-D3(BJ)": 46.4, "r²SCAN-D4": 44.4, "LC-ωPBE-D3(BJ)": 46.4, "ωB97M-V in C-PCM": 45.6}, {"member": "Si(OSiH₃)₃–NHSiH₃", "ωB97M-V": 39.4, "PBE0-D3(BJ)": 42.0, "r²SCAN-D4": 36.2, "LC-ωPBE-D3(BJ)": 39.9, "ωB97M-V in C-PCM": 37.5}]}]}